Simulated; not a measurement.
{"formula": "FrTlTe2", "space_group": "I4/mcm", "property": "band gap", "method": {"name": "HSE06, without phonons or spin–orbit coupling, but for the values that name the coupling", "program": "dft", "known_error": "In our tests on 56 compounds of Tl, Pb or Bi, HSE06 without spin–orbit coupling missed the measured gap by 0.5 eV on average, and was usually too wide."}, "notes": ["The change that spin–orbit coupling makes to the gap is from HSE06 made self-consistent with it.", "In our tests on 16 gaps under 4 eV, HSE06 with the coupling was 0.2 eV narrower than measured on average, and it can be 1 eV narrower in an ionic crystal.", "Coordinates of k are in the reciprocal axes of the conventional cell.", "The remaining notes are on the crystal's structure and ground state.", "Nearly all the compounds of Fr from which the hull is built are copies of like elements' compounds, so a missing competing phase is likelier than usual."], "values": {"band_gap_eV": 0.92, "gap_type": "indirect", "valence_top_at": "Γ", "conduction_bottom_at": "zone-boundary point k = (1, 0, 0)", "least_direct_gap_eV": 1.57, "least_direct_gap_at": "zone-boundary point k = (1, 0, 0)", "band_gap_with_spin_orbit_eV": 0.59, "least_direct_gap_with_spin_orbit_eV": 1.42}, "structure": {"cell": {"a": 9.221, "c": 7.72}, "sites": [["Fr", "4a", 0, 0, 0.25], ["Tl", "4b", 0, 0.5, 0.25], ["Te", "8h", 0.1661, 0.6661, 0]], "relaxed_in": "r²SCAN+rVV10", "starting_structure": "a guess, made by putting other elements into a structure that a learned potential had relaxed, and scaling its cell"}, "ground_state": {"method": "r²SCAN+rVV10", "program": "dft", "energy_above_hull_meV_per_atom": 19, "band_gap_eV": 0.49, "band_gap_with_spin_orbit_eV": 0.2, "magnetic_order": "none"}, "run_times": {"this_property": ["HSE06 single point with band energies (8 atoms, 45 k-points, bands at 4 k-points): 21 s on 32 vCPUs (Intel Xeon).", "HSE06 single point with band energies (8 atoms, 3×3×3 k-mesh, bands at 1 k-point): 5 s on 16 vCPUs (AMD EPYC).", "HSE06+SOC single point with band energies (8 atoms, 3×3×3 k-mesh, bands at 1 k-point): 5.3 min on 32 vCPUs (Intel Xeon).", "Together these used 3.1 vCPU-hours."]}}